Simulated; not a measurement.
{"formula": "Sn(SO3)2", "space_group": "P2_1/c", "property": "effective masses", "method": {"name": "r²SCAN without spin–orbit coupling or phonons, as the bare bands' conductivity masses, averaged over each edge's carriers at 300 K", "program": "The DFT code and BoltzTraP2 26.3.1", "known_error": "In our tests against HSE06 with spin–orbit coupling, r²SCAN's mean masses were 8% off for the electrons of 12 semiconductors and 13% off for the holes of nine, which were mostly too light."}, "notes": ["A carrier's mass is the harmonic mean over directions.", "The distance to the next band is the least at one k-point, among the states within 0.1 eV of the edge.", "Coordinates of k are in the reciprocal axes of the conventional cell.", "The remaining notes are on the crystal's structure and ground state.", "The gap in r²SCAN is typically 20 to 30% too narrow, by our tests."], "values": {"electron_mass_mₑ": 0.82, "electron_masses_by_direction_mₑ": {"at 15° from the normal to the bc plane": 0.56, "along b": 0.73, "at 15° from c": 2.1}, "electron_density_of_states_mass_mₑ": 1.4, "effective_density_of_conduction_states_at_300_K_per_cm3": 4.3e+19, "conduction_bottom_at": "near k = (0.29, 0, −0.61)", "distance_to_the_next_conduction_band_eV": 1.3, "hole_mass_mₑ": 2.6, "hole_masses_by_direction_mₑ": {"at 12° from a": 2.1, "along b": 2.5, "at 12° from the normal to the ab plane": 3.5}, "hole_density_of_states_mass_mₑ": 2.6, "effective_density_of_valence_states_at_300_K_per_cm3": 1.1e+20, "valence_top_at": "Γ", "distance_to_the_next_valence_band_eV": 0.2}, "structure": {"cell": {"a": 4.734, "b": 8.421, "c": 7.083, "beta": 114}, "sites": [["Sn", "2a", 0, 0, 0], ["S", "4e", 0.3432, 0.1589, 0.7092], ["O", "4e", 0.0859, 0.0769, 0.7522], ["O", "4e", 0.2746, 0.1619, 0.2107], ["O", "4e", 0.3693, 0.6511, 0.581]], "relaxed_in": "r²SCAN", "starting_structure": "a guess, made by putting other elements into another crystal's structure, and relaxing or resizing it with learned potentials"}, "ground_state": {"method": "r²SCAN", "program": "dft", "energy_above_hull_meV_per_atom": 53, "magnetic_order": "none"}, "run_times": {"this_property": ["r²SCAN single point with band energies, 5 runs (18 atoms, 40 k-points): from 8 s (bands at 72 k-points) to 28 s (bands at 265 k-points) on 16 vCPUs, summing to 82 s.", "r²SCAN single point with band energies (18 atoms, 40 k-points, bands at 1 k-point): 10 s on 4 vCPUs (AMD EPYC).", "BoltzTraP2, band interpolation and Boltzmann transport (18 atoms, 5 bands, 584 irreducible k-points): 6 s on 4 vCPUs (AMD EPYC).", "Together these used 23 vCPU-minutes."]}}